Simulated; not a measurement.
{"series": "Adsorption of SiCl4 on bare silicides and aluminides, beyond DFT", "what_changes": "the compound", "about": "These values are gathered from the members' own records, and the series may have further members that aren't given here. A pair of members is compared in the methods that have both. The methods disagree on it if two put it in opposite orders, each by more than any stated margin, and it's otherwise too close to tell if one is within that margin. Signs are counted likewise. A percentage is null where the mean size is within the margin. Agreement between methods doesn't show that they're right.", "quantities": [{"quantity": "adsorption energy, in eV", "methods_and_checks": ["Plane-wave PAW DFT, with one adsorbate in a periodic slab's cell. A learned potential proposed the poses, r²SCAN+rVV10 relaxed the best, and the other functionals took its lowest structure, which they relaxed again on metals and left as it was elsewhere, so another form may be lower in them. Each value is for the lowest structure found in which the adsorbate stays whole, counted from the clean slab and the free adsorbate, and is negative for binding. A member that reacted in every start, or in effect in its lowest structure, is missing. Reactions weren't searched for and no barrier was calculated, so a member with no remark on a lower product may be only metastable too. Members can also differ in their cell, as each one's coverage shows, and unlike surfaces in their slab's thickness and in how fully they're ended. The methods beyond DFT are single points on r²SCAN+rVV10's structures. The RPA takes the whole slab and PBEsol's orbitals, and rSE adds renormalised single excitations. A CCSD(T)-corrected value is RPA+rSE's on the slab, or failing that r²SCAN+rVV10's, plus CCSD(T)'s difference from it on a capped cluster."], "members": [{"member": "bare C54-TiSi₂(001)", "note": "0.6 per nm²; Cl bonded to the surface's Ti at 2.81 Å; counted from a metastable form of the clean slab; the search also met a lower product of a reaction, at -2.83 eV in r²SCAN+rVV10; in r²SCAN+rVV10 its class is unchecked against measurements; in RPA its class is unchecked against measurements", "RPA": -0.48, "r²SCAN+rVV10": -0.73, "optB88-vdW": -0.8}, {"member": "bare NiSi(010), in the setting Pnma, whose b is the shortest axis", "note": "0.9 per nm²; Cl bonded to the surface's Ni at 2.33 Å; counted from a metastable form of the clean slab; the search also met a lower product of a reaction, at -2.17 eV in r²SCAN+rVV10; in r²SCAN+rVV10 its class is unchecked against measurements; its own record has a doubt; in RPA its class is unchecked against measurements", "RPA": -0.86, "r²SCAN+rVV10": -1.4, "rev-vdW-DF2": -1.22}], "agreement": {"margin": 0.05, "all methods": {"on_each_member's_sign": {"agree": 2, "disagree": 0}, "on_each_pair's_order": {"agree": 1, "disagree": 0}}, "r²SCAN+rVV10 against RPA": {"on_each_member's_sign": {"agree": 2, "disagree": 0}, "on_each_pair's_order": {"agree": 1, "disagree": 0}, "mean_difference": -0.395, "mean_absolute_difference_as_percent_of_the_mean_size": 59.0, "mean_absolute_difference_in_changes_between_members_as_percent_of_their_mean_size": 76.3}}}]}